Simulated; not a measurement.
{"formula": "Pd4Cu3In", "space_group": "I4/mmm", "property": "plasma frequency and Fermi velocity", "method": {"name": "r²SCAN", "program": "The DFT code and BoltzTraP2 26.3.1", "known_error": "In our tests on 28 metals, its plasma frequencies missed the measured ones by 13% in the median and were mostly too high, most of all in the magnets Fe and FeSn, at 1.7 and 2.6 times the measured."}, "notes": ["BoltzTraP2 interpolated the bands from 1183 irreducible k-points. The sums over the Fermi surface are at 300 K, without spin–orbit coupling. The plasma frequency is Drude's, unscreened. All electrons are taken to have one mean free path λ, which isn't calculated. Correlations that make electrons heavier are left out."], "values": {"plasma_frequency_eV": 5.55, "rms_fermi_velocity_1e5_m_per_s": 8.16, "resistivity_times_mean_free_path_1e-16_ohm_m2": 13.8, "lowest_plasma_frequency_eV": 5.28, "highest_plasma_frequency_eV": 6.06, "resistivity_times_mean_free_path_along_best_axis_1e-16_ohm_m2": 11.7, "resistivity_times_mean_free_path_along_worst_axis_1e-16_ohm_m2": 15.2}, "structure": {"cell": {"a": 4.2, "c": 12.881}, "sites": [["Pd", "8g", 0, 0.5, 0.1316], ["Cu", "2a", 0, 0, 0], ["Cu", "4e", 0, 0, 0.2485], ["In", "2b", 0, 0, 0.5]], "relaxed_in": "r²SCAN", "starting_structure": "a guess, made by putting other elements into a known structure and scaling its cell"}, "ground_state": {"method": "r²SCAN", "program": "dft", "energy_above_hull_meV_per_atom": 0, "magnetic_order": "none"}, "notes_on_the_results": {"notes": ["The plasma frequency is 5.28 eV in the ab plane and 6.06 along c, with a root mean square of 5.55. On their own k-mesh, these sums have 0.25 states per eV and atom at the Fermi level.", "The resistivity times λ is 15.2 × 10⁻¹⁶ Ω m² in the ab plane and 11.7 along c, with a harmonic mean of 13.8."]}, "run_times": {"this_property": ["r²SCAN single point with band energies, 2 runs (8 atoms, 400 k-points): 17 s (bands at 87 k-points) and 23 s (bands at 180 k-points) on 4 vCPUs (AMD EPYC).", "r²SCAN single point with band energies, 6 runs (8 atoms, 400 k-points): from 7 s to 14 s (both of those: bands at 320 k-points) on 16 vCPUs (AMD EPYC), summing to 70 s.", "BoltzTraP2, band interpolation and Boltzmann transport, 4 runs (8 atoms, 5 bands): from 10 s (180 irreducible k-points) to 24 s (1,183 irreducible k-points) on 4 vCPUs (AMD EPYC), summing to 61 s.", "Together these used 25 vCPU-minutes."]}}